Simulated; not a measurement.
{"material": "Pmmn TaNi₃(100) on P6₃mc BeO(10-10)", "family": "metals on semiconductors and insulators", "design": {"substrate": "BeO", "film": "TaNi3", "fit": 1}, "method": "One abrupt interface between two stoichiometric slabs in vacuum, at 0 K, with the film strained to the substrate. Each crystal was relaxed beforehand in r²SCAN+rVV10 in VASP. The learned potential PET-MAD ranked its faces and endings, and with D3 chose the arrangement, and but for a ferromagnet set the film's thinning and inner displacements and each slab's far face, which DFT holds as they are. r²SCAN+rVV10 in our DFT code (PAW, 480 eV, dipole correction) relaxed up to 6 Å on each side of the interface, and the same atoms of each slab alone, for up to three pairs of endings. The values are those of the pair with the highest work of separation less what its two cuts cost in the potential. Band edges are those of the unstrained bulk crystals in HSE06, plus any spin–orbit shift from r²SCAN in VASP, lined up by the atoms' potentials in each slab's middle, and followed to the interface along any field there.", "check_against_measurements": {"summary": "The barriers were compared with published measurements on 249 pairs, whatever face was measured and with a pair's two barriers related by its measured gap, and were 0.45 eV off for electrons and 0.53 for holes (root mean square), with the largest misses on wide gaps. Their differences between two substrates under one metal beat predicting none, though for electrons only narrowly without the gaps of over 5 eV, but those between two metals on one substrate didn't: they were 0.44 eV off against 0.38, though 70% of those measured at 0.2 eV or more had the right sign. The works were compared with those of 62 pairs, mostly from liquid drops on ceramics or glass and then raised by 28% (the median by which the solid metals' calculated surface energies exceed their liquids' measured surface tensions), and were 0.76 J/m² too high on average, most of all on nitrides, SiC and diamond, and their differences were worse than predicting none (1.04 against 0.54 J/m²). The dipole is unchecked. Where two metals' barriers were calculated to differ by 0.65 eV or more, the measured difference was typically a third of that, so a ranking of metals is the calculation's, and may not hold in real contacts. The 25 electron barriers that were calculated at 0.6 eV or less, with 1.5 eV or more for holes, were 0.5 eV too low on average. About a fifth of the library was added after this comparison: most of its magnets, ordered alloys and semimetals, every crystal of over 24 atoms, and those with Pr, Nd or a noble gas. Eleven electron barriers with those metals, seven of them Cr's, were then 0.77 eV off, or 0.43 without Cr on BN, which was 2.2 eV too low. Three more were stopped unfinished.", "properties": {"electron barrier": {"bar": "missed, with an error in a change of substrate of 0.63 eV, against a bar of 0.40 and 1.31 for predicting no change", "least_change_taken_as_resolved": "0.65 eV"}, "hole barrier": {"bar": "missed, with an error in a change of substrate of 0.80 eV, against a bar of 0.40 and 1.71 for predicting no change", "least_change_taken_as_resolved": "0.8 eV"}}, "failed": {"a barrier's change between two metals on one substrate": "an error of 0.44 eV, against a bar of 0.40 and 0.38 for predicting no change", "work of separation": "an error in a change of 1.04 J/m², against a bar of 0.45 and 0.54 for predicting no change"}}, "known_limit": "Against measurements of liquid metals on crystals with a gap, this method's works of separation did worse than predicting no change. They are those of ideal, clean faces, and can be many times the measured ones, above all on diamond, SiC and nitrides.", "warnings": ["Nothing tests whether the two crystals would react, or whether this interface could be grown. Other faces, endings or oxygen contents can give very different values."], "substrate": {"formula": "BeO", "space_group": "P6_3mc", "lattice_lengths_A": [2.689, 2.689, 4.366], "face": "(10-10)", "cells_in_the_ending": 1, "outer_planes_before_relaxing": "BeO, BeO at 0.8 Å, BeO at 2.3 Å", "hse06_gap_eV": 9.59, "spin_orbit_coupling_included": false, "bare_ionisation_energy_eV": 8.48, "bare_electron_affinity_eV": -1.11}, "film": {"formula": "TaNi3", "space_group": "Pmmn", "lattice_lengths_A": [4.198, 5.043, 4.493], "face": "(100)", "cells_in_the_ending": 1, "outer_planes_before_relaxing": "TaNi₃, TaNi₃ at 2.1 Å", "bare_work_function_eV": 4.9}, "fit": "2 cells of TaNi₃(100) on 4 of BeO(10-10), with [010] along [1-21-3], in 47.0 Å² and 160 atoms; the film is strained by +4.7% and −1.0% in the plane and −1.3% along its normal", "values": {"electron_barrier_eV": 4.81, "hole_barrier_eV": 4.78, "work_of_separation_J_per_m2": 1.64, "shortest_distance_across_A": 2.02, "interface_dipole_eV": 1.2}, "standard_errors": {}, "definitions": {"electron_barrier_eV": "The substrate's conduction edge less the Fermi level.", "hole_barrier_eV": "The Fermi level less the substrate's valence edge.", "work_of_separation_J_per_m2": "The energy to part the interface into two relaxed slabs, with the film still strained.", "shortest_distance_across_A": "The shortest distance between an atom of the substrate and one of the film.", "interface_dipole_eV": "How far joining raises the film's levels against the substrate's, from where a common vacuum level puts them."}, "search": ["the learned potential PET-MAD, with D3's dispersion, relaxed 32 placings, and has a work of separation of 2.04 J/m² for this one", "BeO ends, before relaxing and in one cell of its face, in BeO, BeO at 0.8 Å, BeO at 2.3 Å", "TaNi₃ ends, before relaxing and in one cell of its face, in TaNi₃, TaNi₃ at 2.1 Å"], "other_endings": [], "bonding": "shortest distance across 2.02 Å (Ni–O, the film's atom first); contacts within 1.17 times their covalent radii and 0.7 Å of both atoms' shortest: Ni–O 6.4 per nm² at 2.02–2.04 Å, Ta–O 2.1 per nm² at 2.08 Å, Ni–Be 14.9 per nm² at 2.51–2.57 Å, Ta–Be 6.4 per nm² at 2.67–2.82 Å", "structure": {"cell_A": [[2.689, 4.366, 0.0], [-8.066, 4.366, 0.0], [0.0, 0.0, 40.32]], "symbols": "Be O Be O Be O Be O Be O Be O Be O Be O Be O Be O Be O Be O Be O Be O Be O Be O Be O Be O Be O Be O Be O Be O Be O Be O Be O Be O Be O Be O Be O Be O Be O Be O Be O Be O Be O Be O Be O Be O Be O Be O Be O Be O Be O Be O Be O Be O Be O Be O Be O Be O Be O Be O Be O Be O Be O Be O Ta Ni Ni Ni Ta Ni Ni Ni Ta Ni Ni Ni Ta Ni Ni Ni Ta Ni Ni Ni Ta Ni Ni Ni Ta Ni Ni Ni Ta Ni Ni Ni Ta Ni Ni Ni Ta Ni Ni Ni Ta Ni Ni Ni Ta Ni Ni Ni", "substrate_atoms": 112, "positions_from_the_learned_potential_A": [[-5.38, 4.23, 6.89], [-2.69, 7.11, 6.67], [-4.03, 6.56, 7.3], [-4.04, 4.9, 7.37], [-6.72, 4.35, 8.99], [-4.03, 7.09, 8.96], [-2.69, 6.56, 9.71], [-2.69, 4.9, 9.72], [-5.38, 4.37, 11.27], [-2.69, 7.08, 11.27], [-4.03, 6.55, 12.05], [-4.03, 4.9, 12.05], [-6.72, 4.37, 13.6], [-4.03, 7.08, 13.6], [-2.69, 6.55, 14.38], [-2.69, 4.9, 14.38], [-5.38, 4.37, 15.93], [-2.69, 7.08, 15.93], [-4.03, 6.55, 16.71], [-4.03, 4.9, 16.71], [-6.72, 4.37, 18.23], [-4.03, 7.08, 18.26], [-5.37, 6.54, 19.0], [-5.38, 4.91, 19.02], [-5.36, 4.39, 20.56], [-2.7, 7.12, 20.59], [-4.04, 6.53, 21.31], [-4.04, 4.95, 21.27], [-2.69, 4.23, 6.89], [-2.69, 2.74, 6.67], [-4.03, 2.2, 7.3], [-1.35, 4.9, 7.37], [-4.03, 4.35, 8.99], [-4.03, 2.72, 8.96], [-2.69, 2.19, 9.71], [-0.0, 4.9, 9.72], [-2.69, 4.37, 11.27], [-2.69, 2.72, 11.27], [-1.34, 6.55, 12.05], [-1.34, 4.9, 12.05], [-4.03, 4.37, 13.6], [-4.03, 2.72, 13.6], [-2.69, 2.18, 14.38], [-0.0, 4.9, 14.38], [-2.69, 4.37, 15.93], [-2.69, 2.72, 15.93], [-1.34, 6.55, 16.71], [-1.34, 4.9, 16.71], [-4.04, 4.37, 18.24], [-4.03, 2.72, 18.29], [-2.7, 6.53, 19.0], [-2.69, 4.89, 19.03], [-2.7, 4.37, 20.59], [-2.7, 2.73, 20.74], [-1.42, 6.48, 21.27], [-1.35, 4.92, 21.26], [-5.38, 8.59, 6.89], [-5.38, 7.11, 6.67], [1.34, 2.2, 7.3], [-6.72, 4.9, 7.37], [1.34, 4.35, 8.99], [1.34, 2.72, 8.96], [-5.38, 6.56, 9.71], [-5.38, 4.9, 9.72], [-5.38, 8.73, 11.27], [-5.38, 7.08, 11.27], [-6.72, 6.55, 12.05], [-6.72, 4.9, 12.05], [1.34, 4.37, 13.6], [1.34, 2.72, 13.6], [-5.38, 6.55, 14.38], [-5.38, 4.9, 14.38], [-5.38, 8.73, 15.93], [-5.38, 7.08, 15.93], [-6.72, 6.55, 16.71], [-6.72, 4.9, 16.71], [1.35, 4.37, 18.23], [1.35, 2.73, 18.26], [0.01, 2.17, 18.99], [0.01, 0.54, 19.01], [0.0, 0.01, 20.55], [-5.36, 7.12, 20.58], [1.36, 2.24, 21.31], [-6.72, 4.97, 21.31], [-0.0, 4.23, 6.89], [-0.0, 2.74, 6.67], [-1.35, 2.2, 7.3], [1.34, 4.9, 7.37], [-1.34, 4.35, 8.99], [-1.35, 2.72, 8.96], [-0.0, 2.19, 9.71], [-0.0, 0.54, 9.72], [-0.0, 4.37, 11.27], [-0.0, 2.72, 11.27], [-1.34, 2.18, 12.05], [1.34, 4.9, 12.05], [-1.34, 4.37, 13.6], [-1.34, 2.72, 13.6], [-0.0, 2.18, 14.38], [-0.0, 0.53, 14.38], [-0.0, 4.37, 15.93], [-0.0, 2.72, 15.93], [-1.34, 2.18, 16.71], [1.34, 4.9, 16.71], [-1.35, 4.37, 18.24], [-1.35, 2.72, 18.29], [-2.69, 2.16, 19.0], [-0.0, 4.91, 19.01], [-0.01, 4.37, 20.57], [0.01, 2.74, 20.58], [-1.29, 2.11, 21.24], [1.35, 4.92, 21.24], [-2.64, 5.58, 33.57], [-4.06, 3.43, 33.65], [-4.01, 7.81, 33.65], [-5.39, 5.57, 33.65], [-6.77, 4.97, 31.63], [-5.32, 7.09, 31.61], [-2.7, 7.12, 31.61], [-4.07, 4.94, 31.61], [-2.65, 5.57, 29.54], [-4.11, 3.46, 29.54], [-4.02, 7.77, 29.55], [-5.34, 5.61, 29.55], [-6.77, 4.98, 27.48], [-5.29, 7.07, 27.49], [-2.7, 7.14, 27.48], [-4.07, 4.93, 27.48], [-2.64, 5.57, 25.38], [-4.11, 3.47, 25.43], [-4.02, 7.77, 25.44], [-5.32, 5.57, 25.4], [-6.76, 4.91, 23.38], [-5.35, 7.08, 23.45], [-2.71, 7.08, 23.42], [-4.08, 4.9, 23.27], [1.39, 3.39, 33.57], [-0.03, 1.25, 33.65], [0.02, 5.62, 33.65], [-1.36, 3.38, 33.65], [-2.74, 2.79, 31.63], [-1.29, 4.91, 31.61], [1.33, 4.94, 31.61], [-0.03, 2.76, 31.61], [1.39, 3.39, 29.54], [-0.08, 1.28, 29.54], [0.02, 5.59, 29.55], [-1.31, 3.43, 29.55], [-2.74, 2.79, 27.49], [-1.27, 4.91, 27.48], [1.32, 4.95, 27.48], [-0.05, 2.74, 27.48], [1.41, 3.37, 25.42], [-0.1, 1.26, 25.38], [0.03, 5.56, 25.39], [-1.28, 3.45, 25.43], [-2.7, 2.8, 23.56], [-1.29, 4.93, 23.26], [1.36, 4.97, 23.24], [0.07, 2.78, 23.41]], "relaxed_positions_A": [[-5.38, 4.23, 6.89], [-2.69, 7.11, 6.67], [-4.03, 6.56, 7.3], [-4.04, 4.9, 7.37], [-6.72, 4.35, 8.99], [-4.03, 7.09, 8.96], [-2.69, 6.56, 9.71], [-2.69, 4.9, 9.72], [-5.38, 4.37, 11.27], [-2.69, 7.08, 11.27], [-4.03, 6.55, 12.05], [-4.03, 4.9, 12.05], [-6.72, 4.37, 13.6], [-4.03, 7.08, 13.6], [-2.69, 6.55, 14.38], [-2.69, 4.9, 14.38], [-5.38, 4.37, 15.93], [-2.69, 7.08, 15.93], [-4.03, 6.55, 16.71], [-4.03, 4.9, 16.71], [-6.72, 4.37, 18.25], [-4.03, 7.08, 18.25], [-5.37, 6.55, 19.02], [-5.38, 4.9, 19.02], [-5.36, 4.38, 20.59], [-2.71, 7.1, 20.58], [-4.03, 6.52, 21.34], [-4.04, 4.94, 21.29], [-2.69, 4.23, 6.89], [-2.69, 2.74, 6.67], [-4.03, 2.2, 7.3], [-1.35, 4.9, 7.37], [-4.03, 4.35, 8.99], [-4.03, 2.72, 8.96], [-2.69, 2.19, 9.71], [0.0, 4.9, 9.72], [-2.69, 4.37, 11.27], [-2.69, 2.72, 11.27], [-1.34, 6.55, 12.05], [-1.34, 4.9, 12.05], [-4.03, 4.37, 13.6], [-4.03, 2.72, 13.6], [-2.69, 2.18, 14.38], [0.0, 4.9, 14.38], [-2.69, 4.37, 15.93], [-2.69, 2.72, 15.93], [-1.34, 6.55, 16.71], [-1.34, 4.9, 16.71], [-4.04, 4.37, 18.26], [-4.03, 2.71, 18.28], [-2.7, 6.54, 19.02], [-2.7, 4.89, 19.03], [-2.7, 4.37, 20.62], [-2.7, 2.72, 20.72], [-1.43, 6.48, 21.33], [-1.35, 4.91, 21.27], [-5.38, 8.59, 6.89], [-5.38, 7.11, 6.67], [1.34, 2.2, 7.3], [-6.72, 4.9, 7.37], [1.34, 4.35, 8.99], [1.34, 2.72, 8.96], [-5.38, 6.56, 9.71], [-5.38, 4.9, 9.72], [-5.38, 8.73, 11.27], [-5.38, 7.08, 11.27], [-6.72, 6.55, 12.05], [-6.72, 4.9, 12.05], [1.34, 4.37, 13.6], [1.34, 2.72, 13.6], [-5.38, 6.55, 14.38], [-5.38, 4.9, 14.38], [-5.38, 8.73, 15.93], [-5.38, 7.08, 15.93], [-6.72, 6.55, 16.71], [-6.72, 4.9, 16.71], [1.35, 4.37, 18.25], [1.35, 2.72, 18.25], [0.01, 2.18, 19.02], [0.01, 0.54, 19.01], [0.0, 0.01, 20.58], [-5.36, 7.11, 20.57], [1.37, 2.25, 21.35], [-6.71, 4.96, 21.32], [-0.0, 4.23, 6.89], [-0.0, 2.74, 6.67], [-1.35, 2.2, 7.3], [1.34, 4.9, 7.37], [-1.34, 4.35, 8.99], [-1.35, 2.72, 8.96], [-0.0, 2.19, 9.71], [0.0, 0.54, 9.72], [0.0, 4.37, 11.27], [0.0, 2.72, 11.27], [-1.34, 2.18, 12.05], [1.34, 4.9, 12.05], [-1.34, 4.37, 13.6], [-1.34, 2.72, 13.6], [0.0, 2.18, 14.38], [0.0, 0.53, 14.38], [0.0, 4.37, 15.93], [0.0, 2.72, 15.93], [-1.34, 2.18, 16.71], [1.34, 4.9, 16.71], [-1.35, 4.37, 18.26], [-1.35, 2.72, 18.28], [-2.69, 2.17, 19.04], [0.0, 4.91, 19.02], [-0.0, 4.38, 20.59], [0.02, 2.74, 20.57], [-1.28, 2.12, 21.28], [1.35, 4.93, 21.25], [-2.66, 5.58, 33.62], [-4.08, 3.44, 33.7], [-4.03, 7.81, 33.7], [-5.41, 5.57, 33.7], [-6.79, 4.97, 31.68], [-5.34, 7.1, 31.66], [-2.72, 7.13, 31.66], [-4.08, 4.95, 31.66], [-2.66, 5.57, 29.59], [-4.13, 3.46, 29.59], [-4.03, 7.78, 29.6], [-5.35, 5.61, 29.6], [-6.79, 4.97, 27.52], [-5.3, 7.07, 27.53], [-2.71, 7.14, 27.53], [-4.07, 4.95, 27.53], [-2.64, 5.58, 25.43], [-4.12, 3.47, 25.49], [-4.03, 7.76, 25.48], [-5.35, 5.57, 25.45], [-6.76, 4.91, 23.4], [-5.35, 7.07, 23.49], [-2.69, 7.08, 23.46], [-4.05, 4.91, 23.33], [1.37, 3.4, 33.62], [-0.05, 1.25, 33.7], [0.01, 5.63, 33.7], [-1.37, 3.39, 33.7], [-2.76, 2.79, 31.68], [-1.3, 4.91, 31.66], [1.32, 4.95, 31.66], [-0.05, 2.77, 31.66], [1.37, 3.39, 29.59], [-0.1, 1.28, 29.59], [0.0, 5.6, 29.6], [-1.32, 3.43, 29.6], [-2.75, 2.79, 27.54], [-1.28, 4.91, 27.53], [1.32, 4.95, 27.52], [-0.06, 2.74, 27.52], [1.39, 3.38, 25.47], [-0.09, 1.26, 25.41], [0.01, 5.57, 25.45], [-1.28, 3.44, 25.48], [-2.7, 2.76, 23.63], [-1.32, 4.89, 23.29], [1.38, 4.94, 23.27], [0.08, 2.79, 23.43]], "largest_force_eV_per_A": 0.078}, "run_times": ["structure search with the learned potential PET-MAD and D3 (160 atoms): 404 s on 16 vCPUs (AMD EPYC).", "r²SCAN+rVV10 potentials and edges of a bulk crystal in our DFT code (4 atoms): 3 s on 16 vCPUs (AMD EPYC).", "HSE06 band edges of a bulk crystal in our DFT code (4 atoms): 4 s on 16 vCPUs (AMD EPYC).", "r²SCAN+rVV10 relaxation of a slab in our DFT code, 3 runs (48 to 160 atoms): 41 to 448 s each on 16 vCPUs (AMD EPYC).", "r²SCAN+rVV10 single point of a slab in our DFT code, 3 runs (48 to 160 atoms): 53 to 226 s each on 16 vCPUs (AMD EPYC, Intel Xeon)."]}